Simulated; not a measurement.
{"material": "amorphous Si₇₉Al₂₁ oxynitride with 33% N", "family": "silicate, aluminate and oxynitride glasses", "design": {"Al": 21, "Mg": 0, "Sr": 0, "La": 0, "Y": 0, "Sc": 0, "Ta": 0, "Ti": 0, "nitrogen": 33}, "nominal_atomic_percent": {"Si": 30.08, "Al": 8.0, "O": 41.49, "N": 20.44}, "method": "One small cell of this glass, which a learned potential quenched from the melt. r²SCAN in the DFT code relaxed the atoms without spin, in a cell whose volume the potential had set, and HSE06 was run on the result. A gap lies between a cell's highest filled and lowest empty levels at Γ, so tail and defect states count. The formation energy is from the elements' crystals and O₂ and N₂ molecules, with no correction. The quench is many orders of magnitude faster than any real melt's, and the glass has no hydrogen or pores, so a deposited film may be denser or lighter. This composition may crystallise, unmix or lose nitrogen when it is really melted.", "check_against_measurements": "None of these values has been checked against measurements.", "atoms_in_the_cell": {"Al": 6, "N": 16, "O": 33, "Si": 24}, "shows_crystalline_order": false, "formation_energy_ev_per_atom": -2.267, "r2scan_gap_ev": 3.828, "hse06_gap_ev": 4.766, "relaxation": {"converged": true, "steps": 4, "energy_change_ev": -0.086, "largest_force_left_ev_per_angstrom": 0.038}, "structure_from_the_learned_potential": {"cubic_cell_side_angstrom": 10.001, "positions_angstrom": {"Al": [[1.586, 5.258, 3.08], [2.075, 0.777, 4.313], [7.367, 1.221, 9.391], [8.124, 0.987, 6.812], [6.036, 3.949, 4.353], [2.55, 7.762, 4.945]], "N": [[0.62, 5.527, 8.681], [8.783, 9.35, 6.339], [5.116, 8.871, 8.338], [0.638, 7.508, 7.208], [3.467, 7.689, 3.384], [3.707, 0.376, 3.539], [9.722, 4.776, 6.131], [1.166, 0.246, 7.704], [5.725, 6.791, 2.59], [0.516, 0.859, 0.554], [7.904, 7.716, 2.376], [7.906, 4.165, 3.83], [3.859, 1.406, 7.913], [7.612, 5.053, 1.209], [3.053, 5.351, 2.03], [8.021, 6.622, 7.128]], "O": [[1.334, 3.869, 4.126], [2.38, 2.836, 1.351], [3.005, 7.131, 8.746], [1.424, 9.202, 5.175], [4.89, 9.025, 1.222], [2.278, 4.441, 6.804], [6.759, 4.606, 8.697], [7.138, 2.574, 0.352], [4.691, 5.033, 4.158], [9.797, 3.341, 1.776], [0.413, 8.497, 2.445], [5.276, 0.169, 5.845], [0.751, 8.113, 9.888], [6.748, 7.713, 5.021], [5.655, 2.256, 4.261], [8.882, 1.394, 8.455], [1.28, 2.624, 8.369], [5.243, 6.277, 7.418], [2.158, 1.789, 5.72], [6.853, 4.453, 6.079], [8.487, 2.347, 5.846], [3.517, 7.917, 6.336], [7.094, 9.703, 0.056], [2.519, 9.369, 1.366], [6.589, 1.096, 7.764], [2.951, 4.372, 9.39], [0.966, 1.285, 3.105], [9.274, 7.38, 4.678], [6.232, 9.663, 3.493], [1.77, 6.142, 4.744], [6.404, 7.195, 0.024], [9.886, 5.816, 2.607], [5.026, 4.019, 0.803]], "Si": [[4.232, 7.534, 7.698], [6.949, 6.614, 1.439], [6.552, 8.067, 3.432], [8.401, 3.889, 5.445], [0.938, 2.125, 1.755], [1.754, 4.271, 8.348], [0.97, 9.219, 1.075], [5.822, 8.745, 9.921], [4.228, 6.159, 3.042], [1.378, 7.149, 8.734], [0.484, 9.107, 6.592], [1.325, 4.688, 5.505], [6.666, 5.551, 7.384], [8.141, 7.833, 5.837], [5.078, 0.4, 7.454], [8.731, 4.435, 2.371], [9.641, 6.059, 7.303], [5.198, 0.705, 4.292], [2.393, 1.402, 7.246], [6.568, 4.051, 0.228], [3.725, 9.083, 2.394], [9.386, 7.418, 3.054], [0.431, 1.219, 8.898], [3.383, 4.098, 0.927]]}}, "structure_relaxed_by_dft": {"cubic_cell_side_angstrom": 10.001, "positions_angstrom": {"Al": [[1.589, 5.257, 3.08], [2.085, 0.804, 4.31], [7.354, 1.214, 9.407], [8.108, 1.002, 6.811], [6.02, 3.947, 4.361], [2.564, 7.769, 4.959]], "N": [[0.623, 5.536, 8.668], [8.772, 9.356, 6.344], [5.127, 8.859, 8.347], [0.663, 7.509, 7.179], [3.468, 7.689, 3.389], [3.708, 0.387, 3.551], [9.732, 4.805, 6.112], [1.151, 0.248, 7.69], [5.716, 6.786, 2.596], [0.523, 0.864, 0.548], [7.892, 7.709, 2.392], [7.905, 4.142, 3.831], [3.855, 1.374, 7.945], [7.588, 5.044, 1.225], [3.052, 5.351, 2.022], [8.022, 6.634, 7.144]], "O": [[1.329, 3.861, 4.117], [2.367, 2.846, 1.341], [3.014, 7.122, 8.737], [1.435, 9.217, 5.182], [4.885, 8.99, 1.238], [2.277, 4.425, 6.797], [6.76, 4.592, 8.692], [7.124, 2.571, 0.367], [4.678, 5.027, 4.147], [9.8, 3.346, 1.775], [0.419, 8.464, 2.413], [5.286, 0.176, 5.852], [0.768, 8.138, 9.854], [6.743, 7.708, 5.031], [5.669, 2.252, 4.279], [8.872, 1.405, 8.467], [1.289, 2.614, 8.359], [5.234, 6.256, 7.398], [2.175, 1.797, 5.728], [6.868, 4.456, 6.079], [8.517, 2.366, 5.87], [3.542, 7.933, 6.336], [7.082, 9.702, 0.084], [2.519, 9.391, 1.367], [6.583, 1.096, 7.778], [2.949, 4.386, 9.374], [0.961, 1.288, 3.098], [9.266, 7.41, 4.668], [6.222, 9.658, 3.497], [1.79, 6.132, 4.736], [6.404, 7.183, 0.032], [9.871, 5.807, 2.628], [5.016, 4.012, 0.791]], "Si": [[4.244, 7.533, 7.692], [6.942, 6.614, 1.457], [6.533, 8.064, 3.439], [8.411, 3.901, 5.444], [0.94, 2.123, 1.751], [1.748, 4.266, 8.343], [0.987, 9.218, 1.061], [5.82, 8.73, 9.933], [4.219, 6.161, 3.041], [1.396, 7.151, 8.717], [0.474, 9.118, 6.576], [1.336, 4.682, 5.494], [6.668, 5.545, 7.382], [8.133, 7.84, 5.837], [5.077, 0.392, 7.458], [8.717, 4.428, 2.38], [9.651, 6.076, 7.291], [5.202, 0.705, 4.302], [2.41, 1.393, 7.247], [6.563, 4.045, 0.225], [3.724, 9.095, 2.403], [9.375, 7.415, 3.046], [0.423, 1.216, 8.886], [3.375, 4.103, 0.917]]}}, "run_times": ["a learned potential's quench at 7 K/ps in LAMMPS, 4 melts to a run, 4 runs (399 to 402 atoms): 4,641 to 5,487 s each on 4 vCPUs (AMD EPYC).", "a learned potential's quench of 6 small cells in LAMMPS (79 atoms): 272 s on 4 vCPUs (AMD EPYC).", "r²SCAN relaxation, 6 runs (79 to 81 atoms): 16 to 166 s each on 16 vCPUs (AMD EPYC, Intel Xeon).", "r²SCAN single point, 6 runs (79 to 81 atoms): 7 to 12 s each on 16 vCPUs (AMD EPYC, Intel Xeon).", "HSE06 single point, 6 runs (79 to 81 atoms): 13 to 90 s each on 16 vCPUs (AMD EPYC, Intel Xeon)."]}